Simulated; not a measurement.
{"series": "Adsorption of CHF3 on bare oxides", "what_changes": "the oxide", "about": "These values are gathered from the members' own records, and the series may have further members that aren't given here. A pair of members is compared in the methods that have both. The methods disagree on it if two put it in opposite orders, each by more than any stated margin, and it's otherwise too close to tell if one is within that margin. Signs are counted likewise. A percentage is null where the mean size is within the margin. Agreement between methods doesn't show that they're right.", "quantities": [{"quantity": "adsorption energy, in eV", "methods_and_checks": ["Plane-wave PAW DFT, with one adsorbate in a periodic slab's cell. A learned potential proposed the poses, r²SCAN+rVV10 relaxed the best, and the other functionals took its lowest structure, which they relaxed again on metals and left as it was elsewhere, so another form may be lower in them. Each value is for the lowest structure found in which the adsorbate stays whole, counted from the clean slab and the free adsorbate, and is negative for binding. A member that reacted in every start, or in effect in its lowest structure, is missing. Reactions weren't searched for and no barrier was calculated, so a member with no remark on a lower product may be only metastable too. Members can also differ in their cell, as each one's coverage shows, and unlike surfaces in their slab's thickness and in how fully they're ended."], "members": [{"member": "bare MgO(100)", "note": "0.7 per nm²; F partly bonded to the surface's Mg at 2.50 Å; its class is unchecked against measurements", "r²SCAN+rVV10": -0.38, "rev-vdW-DF2": -0.23, "RPBE-D3": -0.23, "HSE06-D3": -0.33, "ωB97M-V": -0.35}, {"member": "bare α-Al₂O₃(0001)", "note": "0.7 per nm²; F bonded to the surface's Al at 1.94 Å; its class is unchecked against measurements", "r²SCAN+rVV10": -0.84, "rev-vdW-DF2": -0.69, "RPBE-D3": -0.61, "HSE06-D3": -0.73, "ωB97M-V": -0.81}, {"member": "bare α-quartz SiO₂(0001), closed by siloxane bridges", "note": "0.7 per nm²; no bond to the surface; its class is unchecked against measurements", "r²SCAN+rVV10": -0.26, "rev-vdW-DF2": -0.21, "RPBE-D3": -0.22, "HSE06-D3": -0.22, "ωB97M-V": -0.26}, {"member": "bare anatase TiO₂(101)", "note": "0.9 per nm²; F bonded to the surface's Ti at 2.37 Å; its class is unchecked against measurements", "r²SCAN+rVV10": -0.52, "rev-vdW-DF2": -0.38, "RPBE-D3": -0.31, "HSE06-D3": -0.44, "ωB97M-V": -0.51}, {"member": "bare Cu₂O(111)", "note": "0.8 per nm²; no bond to the surface; counted from a metastable form of the clean slab; its class is unchecked against measurements", "r²SCAN+rVV10": -0.38, "rev-vdW-DF2": -0.24, "RPBE-D3": -0.27, "HSE06-D3": -0.32, "ωB97M-V": -0.39}, {"member": "bare wurtzite ZnO(10-10)", "note": "0.7 per nm²; F partly bonded to the surface's Zn at 2.43 Å; its class is unchecked against measurements", "r²SCAN+rVV10": -0.62, "rev-vdW-DF2": -0.42, "RPBE-D3": -0.38, "HSE06-D3": -0.47, "ωB97M-V": -0.6}, {"member": "bare β-Ga₂O₃(010)", "note": "0.7 per nm²; F partly bonded to the surface's Ga at 2.28 Å; counted from a metastable form of the clean slab; its class is unchecked against measurements", "r²SCAN+rVV10": -0.7, "rev-vdW-DF2": -0.44, "RPBE-D3": -0.27, "HSE06-D3": -0.52, "ωB97M-V": -0.67}, {"member": "bare bixbyite Y₂O₃(111)", "note": "0.5 per nm²; F bonded to the surface's Y at 2.61 Å; its class is unchecked against measurements", "r²SCAN+rVV10": -0.77, "rev-vdW-DF2": -0.62, "RPBE-D3": -0.49, "HSE06-D3": -0.67, "ωB97M-V": -0.78}, {"member": "bare monoclinic ZrO₂(-111)", "note": "0.8 per nm²; F bonded to the surface's Zr at 2.54 Å; its class is unchecked against measurements", "r²SCAN+rVV10": -0.73, "rev-vdW-DF2": -0.55, "RPBE-D3": -0.39, "HSE06-D3": -0.6, "ωB97M-V": -0.74}, {"member": "bare bixbyite In₂O₃(111)", "note": "0.6 per nm²; F partly bonded to the surface's In at 2.65 Å; its class is unchecked against measurements", "r²SCAN+rVV10": -0.63, "rev-vdW-DF2": -0.43, "RPBE-D3": -0.34, "HSE06-D3": -0.5, "ωB97M-V": -0.63}, {"member": "bare rutile SnO₂(110)", "note": "0.8 per nm²; F partly bonded to the surface's Sn at 2.43 Å; its class is unchecked against measurements", "r²SCAN+rVV10": -0.78, "rev-vdW-DF2": -0.54, "RPBE-D3": -0.38, "HSE06-D3": -0.61, "ωB97M-V": -0.81}, {"member": "bare hexagonal La₂O₃(0001)", "note": "0.8 per nm²; F bonded to the surface's La at 2.95 Å; its class is unchecked against measurements", "r²SCAN+rVV10": -0.39, "rev-vdW-DF2": -0.27, "RPBE-D3": -0.21, "HSE06-D3": -0.35, "ωB97M-V": -0.38}, {"member": "bare monoclinic HfO₂(-111)", "note": "0.8 per nm²; F bonded to the surface's Hf at 2.49 Å; its class is unchecked against measurements", "r²SCAN+rVV10": -0.76, "rev-vdW-DF2": -0.55, "RPBE-D3": -0.4, "HSE06-D3": -0.61, "ωB97M-V": -0.77}], "agreement": {"margin": 0.05, "all methods": {"on_each_member's_sign": {"agree": 13, "disagree": 0}, "on_each_pair's_order": {"agree": 47, "disagree": 2, "too_close_to_tell": 29}}, "rev-vdW-DF2 against r²SCAN+rVV10": {"on_each_member's_sign": {"agree": 13, "disagree": 0}, "on_each_pair's_order": {"agree": 61, "disagree": 0, "too_close_to_tell": 17}, "mean_difference": 0.168, "mean_absolute_difference_as_percent_of_the_mean_size": 28.2, "mean_absolute_difference_in_changes_between_members_as_percent_of_their_mean_size": 28.3}, "RPBE-D3 against r²SCAN+rVV10": {"on_each_member's_sign": {"agree": 13, "disagree": 0}, "on_each_pair's_order": {"agree": 51, "disagree": 2, "too_close_to_tell": 25}, "mean_difference": 0.251, "mean_absolute_difference_as_percent_of_the_mean_size": 42.0, "mean_absolute_difference_in_changes_between_members_as_percent_of_their_mean_size": 61.5}, "HSE06-D3 against r²SCAN+rVV10": {"on_each_member's_sign": {"agree": 13, "disagree": 0}, "on_each_pair's_order": {"agree": 64, "disagree": 0, "too_close_to_tell": 14}, "mean_difference": 0.107, "mean_absolute_difference_as_percent_of_the_mean_size": 17.9, "mean_absolute_difference_in_changes_between_members_as_percent_of_their_mean_size": 26.5}, "ωB97M-V against r²SCAN+rVV10": {"on_each_member's_sign": {"agree": 13, "disagree": 0}, "on_each_pair's_order": {"agree": 63, "disagree": 0, "too_close_to_tell": 15}, "mean_difference": 0.00462, "mean_absolute_difference_as_percent_of_the_mean_size": 2.6, "mean_absolute_difference_in_changes_between_members_as_percent_of_their_mean_size": 9.9}}}]}